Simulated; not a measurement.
{"series": "Ordered monolayers: R–SO₃H → RSO₃* + ½ H₂; bare Ni(111); 3.85 molecules per nm²", "what_changes": "the tail", "about": "These values are gathered from the members' own records, and the series may have further members that aren't given here. A pair of members is compared in the methods that have both. The methods disagree on it if two put it in opposite orders, each by more than any stated margin, and it's otherwise too close to tell if one is within that margin. Signs are counted likewise. A percentage is null where the mean size is within the margin. Agreement between methods doesn't show that they're right.", "quantities": [{"quantity": "the energy of the equation, per molecule, in eV", "methods_and_checks": ["Plane-wave PAW DFT in VASP 6.6.1, at 0 K with no vibrations. rev-vdW-DF2 relaxed the structures, and r²SCAN+rVV10, optB88-vdW and BEEF-vdW are single points on those. These calculations missed our marks against measured monolayers, as their changes of work function are off by 69 to 87%, mostly too negative, and their energies are unchecked. A second, harder search of 55 random layers found a packing over 0.1 eV lower for 3 of them, by up to 0.3 eV (16%). It moved their changes of work function, which depend strongly on the packing, by about 0.14 eV (12%) on average, and by up to 1.6 eV."], "members": [{"member": "R = butyl", "rev-vdW-DF2": -1.28, "r²SCAN+rVV10": -1.72, "optB88-vdW": -1.55, "BEEF-vdW": -0.9}, {"member": "R = phenyl", "note": "This layer is overcrowded: in rev-vdW-DF2 that of 3.21 per nm², at -1.88 eV a molecule, is lower even per area.", "rev-vdW-DF2": -1.35, "r²SCAN+rVV10": -1.85, "optB88-vdW": -1.62, "BEEF-vdW": -0.96}, {"member": "R = octyl", "rev-vdW-DF2": -1.59, "r²SCAN+rVV10": -2.05, "optB88-vdW": -2.01, "BEEF-vdW": -1.04}, {"member": "R = dodecyl", "rev-vdW-DF2": -1.9, "r²SCAN+rVV10": -2.37, "optB88-vdW": -2.47, "BEEF-vdW": -1.22}], "agreement": {"margin": 0.1, "all methods": {"on_each_member's_sign": {"agree": 4, "disagree": 0}, "on_each_pair's_order": {"agree": 4, "disagree": 0, "too_close_to_tell": 2}}, "r²SCAN+rVV10 against rev-vdW-DF2": {"on_each_member's_sign": {"agree": 4, "disagree": 0}, "on_each_pair's_order": {"agree": 5, "disagree": 0, "too_close_to_tell": 1}, "mean_difference": -0.467, "mean_absolute_difference_as_percent_of_the_mean_size": 30.6, "mean_absolute_difference_in_changes_between_members_as_percent_of_their_mean_size": 9.0}, "optB88-vdW against rev-vdW-DF2": {"on_each_member's_sign": {"agree": 4, "disagree": 0}, "on_each_pair's_order": {"agree": 5, "disagree": 0, "too_close_to_tell": 1}, "mean_difference": -0.383, "mean_absolute_difference_as_percent_of_the_mean_size": 25.0, "mean_absolute_difference_in_changes_between_members_as_percent_of_their_mean_size": 50.0}, "BEEF-vdW against rev-vdW-DF2": {"on_each_member's_sign": {"agree": 4, "disagree": 0}, "on_each_pair's_order": {"agree": 4, "disagree": 0, "too_close_to_tell": 2}, "mean_difference": 0.5, "mean_absolute_difference_as_percent_of_the_mean_size": 32.7, "mean_absolute_difference_in_changes_between_members_as_percent_of_their_mean_size": 50.5}}}, {"quantity": "the change of work function, in eV", "methods_and_checks": ["Plane-wave PAW DFT in VASP 6.6.1, at 0 K with no vibrations. rev-vdW-DF2 relaxed the structures, and r²SCAN+rVV10, optB88-vdW and BEEF-vdW are single points on those. These calculations missed our marks against measured monolayers, as their changes of work function are off by 69 to 87%, mostly too negative, and their energies are unchecked. A second, harder search of 55 random layers found a packing over 0.1 eV lower for 3 of them, by up to 0.3 eV (16%). It moved their changes of work function, which depend strongly on the packing, by about 0.14 eV (12%) on average, and by up to 1.6 eV."], "members": [{"member": "R = butyl", "rev-vdW-DF2": -0.48, "r²SCAN+rVV10": -0.41, "optB88-vdW": -0.44, "BEEF-vdW": -0.29}, {"member": "R = phenyl", "note": "This layer is overcrowded: in rev-vdW-DF2 that of 3.21 per nm², at -1.88 eV a molecule, is lower even per area.", "rev-vdW-DF2": -1.78, "r²SCAN+rVV10": -1.76, "optB88-vdW": -1.74, "BEEF-vdW": -1.6}, {"member": "R = octyl", "rev-vdW-DF2": -0.4, "r²SCAN+rVV10": -0.31, "optB88-vdW": -0.36, "BEEF-vdW": -0.22}, {"member": "R = dodecyl", "rev-vdW-DF2": -0.39, "r²SCAN+rVV10": -0.29, "optB88-vdW": -0.35, "BEEF-vdW": -0.22}], "agreement": {"margin": 0.3, "all methods": {"on_each_member's_sign": {"agree": 1, "disagree": 0, "too_close_to_tell": 3}, "on_each_pair's_order": {"agree": 3, "disagree": 0, "too_close_to_tell": 3}}, "r²SCAN+rVV10 against rev-vdW-DF2": {"on_each_member's_sign": {"agree": 3, "disagree": 0, "too_close_to_tell": 1}, "on_each_pair's_order": {"agree": 3, "disagree": 0, "too_close_to_tell": 3}, "mean_difference": 0.07, "mean_absolute_difference_as_percent_of_the_mean_size": 9.2, "mean_absolute_difference_in_changes_between_members_as_percent_of_their_mean_size": 6.1}, "optB88-vdW against rev-vdW-DF2": {"on_each_member's_sign": {"agree": 4, "disagree": 0}, "on_each_pair's_order": {"agree": 3, "disagree": 0, "too_close_to_tell": 3}, "mean_difference": 0.04, "mean_absolute_difference_as_percent_of_the_mean_size": 5.2, "mean_absolute_difference_in_changes_between_members_as_percent_of_their_mean_size": 0.0}, "BEEF-vdW against rev-vdW-DF2": {"on_each_member's_sign": {"agree": 1, "disagree": 0, "too_close_to_tell": 3}, "on_each_pair's_order": {"agree": 3, "disagree": 0, "too_close_to_tell": 3}, "mean_difference": 0.18, "mean_absolute_difference_as_percent_of_the_mean_size": 23.6, "mean_absolute_difference_in_changes_between_members_as_percent_of_their_mean_size": 1.4}}}]}